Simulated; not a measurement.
{"material": "Pm-3m ScAl₃(110) on R-3m SmSI(0001)", "family": "metals on semiconductors and insulators", "design": {"substrate": "SmSI", "film": "ScAl3", "fit": 1}, "method": "One abrupt interface between two stoichiometric slabs in vacuum, at 0 K, with the film strained to the substrate. Indices are on the axes of each space group's standard setting. Each crystal was relaxed beforehand in r²SCAN+rVV10 in VASP. The learned potential PET-MAD ranked its faces and endings, and with D3 chose the arrangement, and but for magnetic metals and some other magnets set the film's thinning and inner displacements and each slab's far face, which DFT holds as they are. r²SCAN+rVV10 in our DFT code (PAW, 480 eV, dipole correction) relaxed up to 6 Å on each side of the interface, and the same atoms of each slab alone, for up to three pairs of endings. The values are those of the pair with the highest work of separation less the cost of its two cuts, which is the potential's less what the bare slabs gain in DFT. Band edges are those of the unstrained bulk crystals in HSE06, plus any spin–orbit shift from r²SCAN in VASP, lined up by the atoms' potentials in each slab's middle, and followed to the interface along any field there.", "check_against_measurements": {"summary": "The barriers were compared with published measurements on 249 pairs, whatever face was measured and with a pair's two barriers related by its measured gap, and were 0.45 eV off for electrons and 0.53 for holes (root mean square), with the largest misses on wide gaps. Their differences between two substrates under one metal beat predicting none, though for electrons only narrowly without the gaps of over 5 eV, but those between two metals on one substrate didn't: they were 0.44 eV off against 0.38, though 70% of those measured at 0.2 eV or more had the right sign. The works were compared with those of 62 pairs, mostly from liquid drops on ceramics or glass and then raised by 28% (the median by which the solid metals' calculated surface energies exceed their liquids' measured surface tensions), and were 0.76 J/m² too high on average, most of all on nitrides, SiC and diamond, and their differences were worse than predicting none (1.04 against 0.54 J/m²). The dipole is unchecked. Where two metals' barriers were calculated to differ by 0.65 eV or more, the measured difference was typically a third of that, so a ranking of metals is the calculation's, and may not hold in real contacts. The 25 electron barriers that were calculated at 0.6 eV or less, with 1.5 eV or more for holes, were 0.5 eV too low on average. About a fifth of the library was added after this comparison: most of its magnets, ordered alloys and semimetals, every crystal of over 24 atoms, and those with Pr, Nd or a noble gas. Eleven electron barriers with those metals, seven of them Cr's, were then 0.77 eV off, or 0.43 without Cr on BN, which was 2.2 eV too low. Three more were stopped unfinished.", "properties": {"electron barrier": {"bar": "missed, with an error in a change of substrate of 0.63 eV, against a bar of 0.40 and 1.31 for predicting no change", "least_change_taken_as_resolved": "0.65 eV"}, "hole barrier": {"bar": "missed, with an error in a change of substrate of 0.80 eV, against a bar of 0.40 and 1.71 for predicting no change", "least_change_taken_as_resolved": "0.8 eV"}}, "failed": {"a barrier's change between two metals on one substrate": "an error of 0.44 eV, against a bar of 0.40 and 0.38 for predicting no change", "work of separation": "an error in a change of 1.04 J/m², against a bar of 0.45 and 0.54 for predicting no change"}}, "known_limit": "Against measurements of liquid metals on crystals with a gap, this method's works of separation did worse than predicting no change. They are those of ideal, clean faces, and can be many times the measured ones, above all on diamond, SiC and nitrides. Where our DFT code holds a lanthanide's 4f shell in the core, it uses pslibrary's PAW files with an added f projector. That projector was set by agreement with VASP, so a repeat in VASP isn't wholly independent.", "warnings": ["The 4f electrons of Sm are held in the core, as for a trivalent atom, by pslibrary's PAW files with an added f projector that was set by agreement with VASP.", "Nothing tests how far the two crystals would react in time, or whether this interface could be grown. Other faces, endings or oxygen contents can give very different values."], "substrate": {"formula": "SmSI", "space_group": "R-3m", "lattice_lengths_A": [4.557, 4.557, 32.732], "face": "(0001)", "cells_in_the_ending": 1, "outer_planes_before_relaxing": "I, Sm at 2.0 Å, S at 2.8 Å", "on_the_relaxed_bare_face": "each element's outermost atom lies at a depth of 0.0 Å for I, 2.0 Å for Sm and 2.8 Å for S", "hse06_gap_eV": 3.18, "r2scan_rvv10_gap_without_spin_orbit_coupling_eV": 2.68, "spin_orbit_coupling_included": true, "bare_ionisation_energy_eV": 6.58, "bare_electron_affinity_eV": 3.41}, "film": {"formula": "ScAl3", "space_group": "Pm-3m", "lattice_lengths_A": [4.079, 4.079, 4.079], "face": "(110)", "cells_in_the_ending": 1, "outer_planes_before_relaxing": "ScAl, Al₂ at 1.4 Å, ScAl at 2.9 Å", "on_the_relaxed_bare_face": "each element's outermost atom lies at a depth of 0.0 Å for Sc and 0.0 Å for Al", "note": "The lattice lengths are the unstrained crystal's, and the bare levels the strained film's.", "bare_work_function_eV": 3.5}, "fit": "4 cells of ScAl₃(110) on 5 of SmSI(0001), with [001] along [10-10], in 89.9 Å² and 124 atoms; the film is strained by −1.3% and −3.3% in the plane and +1.6% along its normal", "values": {"electron_barrier_eV": 0.4, "hole_barrier_eV": 2.78, "work_of_separation_J_per_m2": 0.34, "shortest_distance_across_A": 3.24, "interface_dipole_eV": -0.31}, "standard_errors": {}, "definitions": {"electron_barrier_eV": "The substrate's conduction edge less the Fermi level.", "hole_barrier_eV": "The Fermi level less the substrate's valence edge.", "work_of_separation_J_per_m2": "The energy to part the interface into two relaxed slabs, with the film still strained.", "shortest_distance_across_A": "The shortest distance between an atom of the substrate and one of the film.", "interface_dipole_eV": "How far joining raises the film's levels against the substrate's, from where a common vacuum level puts them."}, "search": ["the learned potential PET-MAD, with D3's dispersion, relaxed 32 placings of 2 pairs of endings, and has a work of separation of 0.54 J/m² for this one", "SmSI ends, before relaxing and in one cell of its face, in I, Sm at 2.0 Å, S at 2.8 Å", "ScAl₃ ends, before relaxing and in one cell of its face, in ScAl, Al₂ at 1.4 Å, ScAl at 2.9 Å", "the potential has no spin, and was given Y in place of Sm"], "other_endings": ["in the same DFT with ScAl₃ ending in Al₂, ScAl at 1.4 Å, Al₂ at 2.9 Å, which ranks 0.13 J/m² behind: electron barrier 0.44 eV, hole barrier 2.74 eV, dipole +0.29 eV and work of separation 0.20 J/m², with a bare work function of 4.13 eV for ScAl₃ and Al–I nearest across (its joined cell's furthest atom, of Al, moved 0.18 Å)"], "bonding": "shortest distance across 3.24 Å (Sc–I, the film's atom first); contacts within 1.17 times their covalent radii and 0.7 Å of both atoms' shortest: Sc–I 6.7 per nm² at 3.24–3.55 Å", "structure": {"cell_A": [[0.0, 7.892, 0.0], [-11.392, -3.946, 0.0], [0.0, 0.0, 44.8]], "symbols": "I Sm S S Sm I I Sm S S Sm I I Sm S S Sm I I Sm S S Sm I I Sm S S Sm I I Sm S S Sm I I Sm S S Sm I I Sm S S Sm I I Sm S S Sm I I Sm S S Sm I Al Al Sc Al Al Al Sc Al Al Al Sc Al Al Al Sc Al Al Al Sc Al Al Al Sc Al Al Al Sc Al Al Al Sc Al Al Al Sc Al Al Al Sc Al Al Al Sc Al Al Al Sc Al Al Al Sc Al Al Al Sc Al Al Al Sc Al Al Al Sc Al", "substrate_atoms": 60, "positions_from_the_learned_potential_A": [[-6.84, 3.95, 6.76], [-9.11, 2.63, 8.7], [-6.83, 1.32, 9.42], [-9.11, 2.63, 11.43], [-6.84, 1.32, 12.19], [-9.11, 0.0, 14.19], [-9.11, 2.63, 17.51], [-6.84, 1.32, 19.51], [-9.11, 0.0, 20.27], [-6.8, 1.29, 22.34], [-6.89, 3.92, 22.95], [-9.26, 2.63, 24.89], [-2.28, 3.95, 6.76], [-4.56, 2.63, 8.7], [-2.28, 1.32, 9.42], [-4.56, 2.63, 11.43], [-2.28, 1.32, 12.19], [-4.56, 0.0, 14.19], [-4.56, 2.63, 17.51], [-2.28, 1.32, 19.51], [-4.56, 0.0, 20.27], [-2.27, 1.38, 22.39], [-2.29, 4.01, 22.95], [-4.88, 2.74, 25.16], [-4.56, 0.0, 6.76], [-6.84, -1.32, 8.7], [-4.56, 5.26, 9.42], [-6.84, -1.32, 11.43], [-4.56, 5.26, 12.19], [-6.84, 3.95, 14.19], [-6.84, -1.32, 17.51], [-4.56, 5.26, 19.51], [-6.84, 3.95, 20.27], [-4.6, 5.22, 22.32], [-4.5, -0.04, 22.94], [-6.48, -1.23, 25.14], [-9.11, 0.0, 6.76], [-0.0, 2.63, 8.7], [-9.11, -2.63, 9.42], [-0.0, 2.63, 11.43], [-9.11, -2.63, 12.19], [-11.39, -3.95, 14.19], [-0.0, 2.63, 17.51], [-9.11, -2.63, 19.51], [-11.39, -3.95, 20.27], [-9.12, -2.57, 22.39], [-9.1, 0.06, 22.95], [-11.35, -1.18, 25.18], [-0.0, 0.0, 6.76], [-2.28, 6.58, 8.7], [-11.39, 1.32, 9.42], [-2.28, 6.58, 11.43], [-0.0, 5.26, 12.19], [-2.28, 3.95, 14.19], [-2.28, 6.58, 17.51], [-0.0, 5.26, 19.51], [-2.28, 3.95, 20.27], [-11.39, 1.27, 22.28], [-0.01, 7.85, 22.92], [-2.18, 6.56, 24.86], [-4.23, -1.18, 38.04], [-1.25, 6.71, 38.04], [-2.74, 0.79, 36.56], [-5.59, 0.79, 36.76], [-1.3, 6.71, 35.17], [-4.19, -1.18, 35.17], [-5.59, 0.79, 33.68], [-2.74, 0.79, 33.68], [-4.19, -1.18, 32.2], [-1.3, 6.71, 32.21], [-2.74, 0.78, 30.83], [-5.59, 0.79, 30.71], [-1.31, 6.71, 29.22], [-4.16, -1.18, 29.22], [-5.59, 0.8, 27.65], [-2.74, 0.83, 27.92], [-9.93, 2.76, 38.04], [-6.95, 2.76, 38.04], [-8.44, 4.74, 36.56], [-11.28, -3.16, 36.76], [-6.99, 2.76, 35.17], [-9.88, 2.76, 35.17], [-11.29, -3.16, 33.68], [-8.44, 4.73, 33.68], [-9.88, 2.76, 32.21], [-6.99, 2.76, 32.2], [-8.44, 4.73, 30.84], [-11.28, -3.16, 30.71], [-7.01, 2.77, 29.23], [-9.87, 2.76, 29.24], [-11.28, -3.11, 27.69], [-8.44, 4.76, 27.92], [-4.23, 2.76, 38.04], [-1.25, 2.76, 38.04], [-2.74, 4.74, 36.56], [-5.59, 4.74, 36.76], [-1.3, 2.76, 35.17], [-4.19, 2.76, 35.17], [-5.59, 4.74, 33.68], [-2.74, 4.73, 33.68], [-4.18, 2.76, 32.2], [-1.3, 2.76, 32.2], [-2.74, 4.74, 30.84], [-5.59, 4.74, 30.71], [-1.32, 2.76, 29.28], [-4.18, 2.76, 29.28], [-5.59, 4.74, 27.65], [-2.74, 4.71, 27.94], [-9.93, -1.18, 38.04], [-6.95, -1.18, 38.04], [-8.44, 0.79, 36.56], [-11.28, 0.79, 36.76], [-6.99, -1.18, 35.17], [-9.88, -1.18, 35.17], [-11.29, 0.79, 33.68], [-8.44, 0.79, 33.68], [-9.88, -1.18, 32.2], [-7.0, -1.18, 32.2], [-8.44, 0.8, 30.84], [-11.29, 0.8, 30.71], [-6.99, -1.18, 29.28], [-9.86, -1.18, 29.28], [-11.28, 0.75, 27.68], [-8.43, 0.77, 27.94]], "relaxed_positions_A": [[-6.84, 3.95, 6.76], [-9.11, 2.63, 8.7], [-6.83, 1.32, 9.42], [-9.11, 2.63, 11.43], [-6.84, 1.32, 12.19], [-9.11, 0.0, 14.19], [-9.11, 2.63, 17.51], [-6.84, 1.32, 19.51], [-9.11, 0.0, 20.27], [-6.78, 1.3, 22.35], [-6.9, 3.93, 23.03], [-9.22, 2.65, 24.99], [-2.28, 3.95, 6.76], [-4.56, 2.63, 8.7], [-2.28, 1.32, 9.42], [-4.56, 2.63, 11.43], [-2.28, 1.32, 12.19], [-4.56, 0.0, 14.19], [-4.56, 2.63, 17.51], [-2.28, 1.32, 19.51], [-4.56, 0.0, 20.27], [-2.26, 1.38, 22.38], [-2.3, 4.0, 23.05], [-4.79, 2.67, 25.2], [-4.56, 0.0, 6.76], [-6.84, -1.32, 8.7], [-4.56, 5.26, 9.42], [-6.84, -1.32, 11.43], [-4.56, 5.26, 12.19], [-6.84, 3.95, 14.19], [-6.84, -1.32, 17.51], [-4.56, 5.26, 19.51], [-6.84, 3.95, 20.27], [-4.61, 5.23, 22.34], [-4.5, -0.03, 23.03], [-6.62, -1.29, 25.15], [-9.11, 0.0, 6.76], [-0.0, 2.63, 8.7], [-9.11, -2.63, 9.42], [0.0, 2.63, 11.43], [-9.11, -2.63, 12.19], [-11.39, -3.95, 14.19], [0.0, 2.63, 17.51], [-9.11, -2.63, 19.51], [-11.39, -3.95, 20.27], [-9.15, -2.57, 22.37], [-9.07, 0.05, 23.05], [-11.36, -1.22, 25.23], [-0.0, 0.0, 6.76], [-2.28, 6.58, 8.7], [-11.39, 1.32, 9.42], [-2.28, 6.58, 11.43], [0.0, 5.26, 12.19], [-2.28, 3.95, 14.19], [-2.28, 6.58, 17.51], [0.0, 5.26, 19.51], [-2.28, 3.95, 20.27], [-11.39, 1.25, 22.33], [-0.01, 7.84, 23.0], [-2.21, 6.59, 24.97], [-4.23, -1.18, 38.18], [-1.26, 6.71, 38.18], [-2.74, 0.79, 36.7], [-5.59, 0.79, 36.9], [-1.3, 6.71, 35.31], [-4.19, -1.19, 35.31], [-5.59, 0.79, 33.82], [-2.74, 0.79, 33.82], [-4.19, -1.18, 32.33], [-1.3, 6.7, 32.33], [-2.74, 0.78, 30.94], [-5.59, 0.78, 30.85], [-1.31, 6.7, 29.33], [-4.16, -1.19, 29.34], [-5.59, 0.8, 27.83], [-2.74, 0.82, 28.03], [-9.93, 2.76, 38.18], [-6.95, 2.76, 38.18], [-8.44, 4.73, 36.7], [-11.29, -3.16, 36.9], [-6.99, 2.76, 35.31], [-9.88, 2.76, 35.31], [-11.29, -3.16, 33.82], [-8.44, 4.73, 33.82], [-9.88, 2.76, 32.33], [-7.0, 2.76, 32.33], [-8.44, 4.72, 30.95], [-11.29, -3.17, 30.86], [-7.02, 2.76, 29.36], [-9.87, 2.76, 29.34], [-11.29, -3.09, 27.88], [-8.44, 4.75, 28.04], [-4.23, 2.76, 38.18], [-1.26, 2.76, 38.18], [-2.74, 4.73, 36.7], [-5.59, 4.73, 36.9], [-1.3, 2.76, 35.31], [-4.19, 2.76, 35.31], [-5.59, 4.73, 33.82], [-2.74, 4.73, 33.82], [-4.18, 2.76, 32.33], [-1.31, 2.76, 32.33], [-2.74, 4.74, 30.95], [-5.59, 4.73, 30.85], [-1.32, 2.76, 29.43], [-4.18, 2.76, 29.4], [-5.6, 4.72, 27.82], [-2.74, 4.69, 28.04], [-9.93, -1.18, 38.18], [-6.95, -1.19, 38.18], [-8.44, 0.79, 36.7], [-11.29, 0.79, 36.9], [-6.99, -1.19, 35.31], [-9.88, -1.19, 35.31], [-11.29, 0.79, 33.82], [-8.44, 0.79, 33.82], [-9.88, -1.18, 32.33], [-7.0, -1.19, 32.33], [-8.44, 0.79, 30.95], [-11.29, 0.8, 30.86], [-7.0, -1.19, 29.39], [-9.85, -1.19, 29.42], [-11.28, 0.71, 27.87], [-8.43, 0.75, 28.04]], "largest_force_eV_per_A": 0.04}, "run_times": ["structure search with the learned potential PET-MAD and D3 (124 atoms): 201 s on 16 vCPUs (AMD EPYC).", "r²SCAN+rVV10 potentials and edges of a bulk crystal in our DFT code (6 atoms): 8 s on 16 vCPUs (AMD EPYC).", "HSE06 band edges of a bulk crystal in our DFT code (6 atoms): 45 s on 16 vCPUs (AMD EPYC).", "r²SCAN+rVV10 relaxation of a slab in our DFT code, 5 runs (60 to 124 atoms): 46 to 499 s each on 16 vCPUs (Intel Xeon).", "r²SCAN+rVV10 single point of a slab in our DFT code, 5 runs (60 to 124 atoms): 22 to 297 s each on 16 vCPUs (Intel Xeon)."]}